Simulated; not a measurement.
{"formula": "Bi6MgNb3O18", "space_group": "P1", "property": "band gap", "method": {"name": "HSE06, without phonons or spin–orbit coupling, but for the values that name the coupling", "program": "dft", "known_error": "We have no test on such magnets, and in our tests on 44 magnetic insulators of 3d metals HSE06 missed the measured gap by 0.7 eV on average."}, "notes": ["The least direct gap is taken within one spin.", "That is with the moments along c, and is only an estimate, since a magnet's band edges may be other states in the two methods.", "Coordinates of k are in the reciprocal axes of the conventional cell.", "The remaining notes are on the crystal's structure and ground state.", "r²SCAN can choose the wrong magnetic order, or give one to a crystal that really has none."], "caution": "The crystal's structure or ground state is in some doubt; see the notes after the results.", "values": {"band_gap_eV": 0.85, "gap_type": "indirect", "valence_top_at": "zone-boundary point k = (0.5, 0.5, −0.5)", "conduction_bottom_at": "zone-boundary point k = (0, 0, 0.5)", "least_direct_gap_eV": 1.0, "least_direct_gap_at": "zone-boundary point k = (0.5, 0.5, −0.5)", "band_gap_with_spin_orbit_eV": 0.93, "sizes_of_the_largest_moments_within_atomic_spheres_μB": {"O": 0.23}}, "structure": {"cell": {"a": 5.419, "b": 5.507, "c": 13.266, "alpha": 90.53, "beta": 101.63, "gamma": 89.78}, "sites": [["Bi", "1a", 0, 0, 0], ["Bi", "1a", 0.0309, 0.5197, 0.196], ["Bi", "1a", 0.2471, 0.5107, 0.623], ["Bi", "1a", 0.4319, 0.4578, 0.9973], ["Bi", "1a", 0.5773, 0.9964, 0.1995], ["Bi", "1a", 0.7494, 0.0205, 0.6192], ["Mg", "1a", 0.332, 0.072, 0.7781], ["Nb", "1a", 0.1611, 0.0618, 0.434], ["Nb", "1a", 0.6564, 0.5651, 0.4313], ["Nb", "1a", 0.8243, 0.5766, 0.7821], ["O", "1a", 0.0106, 0.3143, 0.7251], ["O", "1a", 0.0915, 0.7856, 0.7218], ["O", "1a", 0.2338, 0.2763, 0.103], ["O", "1a", 0.2595, 0.7697, 0.1037], ["O", "1a", 0.3262, 0.0966, 0.9266], ["O", "1a", 0.3262, 0.1236, 0.6029], ["O", "1a", 0.3715, 0.3675, 0.4244], ["O", "1a", 0.4616, 0.8784, 0.4325], ["O", "1a", 0.5168, 0.4064, 0.7727], ["O", "1a", 0.6661, 0.8966, 0.7709], ["O", "1a", 0.6373, 0.6094, 0.6006], ["O", "1a", 0.6685, 0.5882, 0.2958], ["O", "1a", 0.7396, 0.2764, 0.1077], ["O", "1a", 0.7705, 0.7749, 0.1086], ["O", "1a", 0.9125, 0.3148, 0.479], ["O", "1a", 0.977, 0.8007, 0.4851], ["O", "1a", 0.968, 0.5688, 0.9189], ["O", "1a", 1.0097, 0.055, 0.2988]], "relaxed_in": "r²SCAN", "starting_structure": "a guess, made by putting other elements into another crystal's structure, and relaxing or resizing it with learned potentials"}, "ground_state": {"method": "r²SCAN", "program": "dft", "energy_above_hull_meV_per_atom": 24, "band_gap_eV": 0.28, "band_gap_with_spin_orbit_eV": 0.36, "magnetic_order": "ferromagnetic", "kind_of_order_is_decided_in_this_method": false}, "notes_on_the_results": {"notes": ["Both edges belong to the minority spin.", "The gap with spin–orbit coupling is HSE06's, plus the 0.08 eV that the coupling adds to the gap in r²SCAN on this structure.", "The coupling changes the ground state's gap by at most a third, and on average narrows its direct gaps by under a third of the least one, so the bands are taken not to be inverted by it.", "The remaining notes are on the crystal's structure and ground state.", "The magnetic order is undecided, since the lowest states are too close to rank with confidence."]}, "run_times": {"this_property": ["HSE06 single point with band energies, 3 runs (28 atoms, 24 k-points, spin-polarised): from 2.5 min (bands at 6 k-points) to 3.8 min (bands at 15 k-points) on 16 vCPUs (AMD EPYC), summing to 8.8 min.", "PBEsol+U single point (28 atoms, 9 k-points, spin-polarised): 26 s on 4 vCPUs (AMD EPYC).", "HSE06 single point (28 atoms, 24 k-points, spin-polarised): 93 s on 16 vCPUs (AMD EPYC).", "Together these used 2.8 vCPU-hours."]}}